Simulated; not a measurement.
{"material": "I4/mcm Pt₃Ge(101) on R-3c AlF₃(0001)", "family": "metals on semiconductors and insulators", "design": {"substrate": "AlF3", "film": "Pt3Ge", "fit": 1}, "method": "One abrupt interface between two stoichiometric slabs in vacuum, at 0 K, with the film strained to the substrate. Indices are on the axes of each space group's standard setting. Each crystal was relaxed beforehand in r²SCAN+rVV10 in VASP. The learned potential PET-MAD ranked its faces and endings, and with D3 chose the arrangement, and but for magnetic metals and some other magnets set the film's thinning and inner displacements and each slab's far face, which DFT holds as they are. r²SCAN+rVV10 in our DFT code (PAW, 480 eV, dipole correction) relaxed up to 6 Å on each side of the interface, and the same atoms of each slab alone, for up to three pairs of endings. The values are those of the pair with the highest work of separation less the cost of its two cuts, which is the potential's less what the bare slabs gain in DFT. Band edges are those of the unstrained bulk crystals in HSE06, plus any spin–orbit shift from r²SCAN in VASP, lined up by the atoms' potentials in each slab's middle, and followed to the interface along any field there.", "check_against_measurements": {"summary": "The barriers were compared with published measurements on 249 pairs, whatever face was measured and with a pair's two barriers related by its measured gap, and were 0.45 eV off for electrons and 0.53 for holes (root mean square), with the largest misses on wide gaps. Their differences between two substrates under one metal beat predicting none, though for electrons only narrowly without the gaps of over 5 eV, but those between two metals on one substrate didn't: they were 0.44 eV off against 0.38, though 70% of those measured at 0.2 eV or more had the right sign. The works were compared with those of 62 pairs, mostly from liquid drops on ceramics or glass and then raised by 28% (the median by which the solid metals' calculated surface energies exceed their liquids' measured surface tensions), and were 0.76 J/m² too high on average, most of all on nitrides, SiC and diamond, and their differences were worse than predicting none (1.04 against 0.54 J/m²). The dipole is unchecked. Where two metals' barriers were calculated to differ by 0.65 eV or more, the measured difference was typically a third of that, so a ranking of metals is the calculation's, and may not hold in real contacts. The 25 electron barriers that were calculated at 0.6 eV or less, with 1.5 eV or more for holes, were 0.5 eV too low on average. About a fifth of the library was added after this comparison: most of its magnets, ordered alloys and semimetals, every crystal of over 24 atoms, and those with Pr, Nd or a noble gas. Eleven electron barriers with those metals, seven of them Cr's, were then 0.77 eV off, or 0.43 without Cr on BN, which was 2.2 eV too low. Three more were stopped unfinished.", "properties": {"electron barrier": {"bar": "missed, with an error in a change of substrate of 0.63 eV, against a bar of 0.40 and 1.31 for predicting no change", "least_change_taken_as_resolved": "0.65 eV"}, "hole barrier": {"bar": "missed, with an error in a change of substrate of 0.80 eV, against a bar of 0.40 and 1.71 for predicting no change", "least_change_taken_as_resolved": "0.8 eV"}}, "failed": {"a barrier's change between two metals on one substrate": "an error of 0.44 eV, against a bar of 0.40 and 0.38 for predicting no change", "work of separation": "an error in a change of 1.04 J/m², against a bar of 0.45 and 0.54 for predicting no change"}}, "known_limit": "Against measurements of liquid metals on crystals with a gap, this method's works of separation did worse than predicting no change. They are those of ideal, clean faces, and can be many times the measured ones, above all on diamond, SiC and nitrides. Our DFT code often warns that a k-mesh, which is shifted off Γ, lacks the crystal's symmetry. For 107 bulk crystals with that warning, the HSE06 gaps were within 0.1 eV of VASP's. Its effect on the slabs is untested.", "warnings": ["Nothing tests how far the two crystals would react in time, or whether this interface could be grown. Other faces, endings or oxygen contents can give very different values."], "caution": "Some of these results are doubtful; see the notes after them.", "substrate": {"formula": "AlF3", "space_group": "R-3c", "lattice_lengths_A": [4.795, 4.795, 12.48], "face": "(0001)", "cells_in_the_ending": 2, "outer_planes_before_relaxing": "F, Al at 1.0 Å, F₅ at 2.1 Å", "on_the_relaxed_bare_face": "each element's outermost atom lies at a depth of 0.0 Å for F and 1.6 Å for Al", "hse06_gap_eV": 10.75, "r2scan_rvv10_gap_without_spin_orbit_coupling_eV": 9.22, "spin_orbit_coupling_included": false, "bare_ionisation_energy_eV": 13.37, "bare_electron_affinity_eV": 2.62}, "film": {"formula": "Pt3Ge", "space_group": "I4/mcm", "lattice_lengths_A": [5.519, 5.519, 7.98], "face": "(101)", "cells_in_the_ending": 1, "outer_planes_before_relaxing": "Pt₂Ge, Pt at 0.5 Å, Pt₂Ge at 2.4 Å, Pt at 2.8 Å", "on_the_relaxed_bare_face": "each element's outermost atom lies at a depth of 0.0 Å for Ge and 0.0 Å for Pt", "note": "The lattice lengths are the unstrained crystal's, and the bare levels the strained film's.", "bare_work_function_eV": 5.42}, "fit": "3 cells of Pt₃Ge(101) on 4 of AlF₃(0001), with [1-3-1] along [1-210], in 79.7 Å² and 216 atoms; the film is strained by +0.3% and −1.1% in the plane and +1.3% along its normal", "values": {"electron_barrier_eV": 5.31, "hole_barrier_eV": 5.44, "work_of_separation_J_per_m2": 0.49, "shortest_distance_across_A": 1.97, "interface_dipole_eV": -2.51}, "standard_errors": {"work_of_separation_J_per_m2": 0.03, "electron_barrier_eV": 0.5, "hole_barrier_eV": 0.5, "interface_dipole_eV": 0.04, "shortest_distance_across_A": 0.03}, "definitions": {"electron_barrier_eV": "The substrate's conduction edge less the Fermi level.", "hole_barrier_eV": "The Fermi level less the substrate's valence edge.", "work_of_separation_J_per_m2": "The energy to part the interface into two relaxed slabs, with the film still strained.", "shortest_distance_across_A": "The shortest distance between an atom of the substrate and one of the film.", "interface_dipole_eV": "How far joining raises the film's levels against the substrate's, from where a common vacuum level puts them.", "standard_errors": "Rough allowances for tied endings, a field in a slab, charge in r²SCAN's bands or a semimetal's gap on the k-mesh. They aren't statistical, and leave out the method's own error."}, "search": ["the learned potential PET-MAD, with D3's dispersion, relaxed 120 placings of 2 pairs of endings, and has a work of separation of 0.35 J/m² for this one", "AlF₃(0001) is made neutral by a partly filled outer plane, and ends, before relaxing and in 2 cells of its face, in F, Al at 1.0 Å, F₅ at 2.1 Å", "Pt₃Ge ends, before relaxing and in one cell of its face, in Pt₂Ge, Pt at 0.5 Å, Pt₂Ge at 2.4 Å, Pt at 2.8 Å"], "other_endings": ["in the same DFT with AlF₃ ending in F₃, Al₂ at 1.0 Å, F₆ at 2.1 Å, which ranks 0.10 J/m² behind: electron barrier 4.31 eV, hole barrier 6.43 eV, dipole −2.58 eV and work of separation 0.44 J/m², with a bare ionisation energy of 14.44 eV for AlF₃ and Ge–F nearest across (its joined cell's furthest atom, of F, moved 0.64 Å; less sure, for a rearranged bare slab and a slab that may have changed form)", "another pair of endings ties with the first, in this ranking or in the potential's alone, so its values could have come first"], "bonding": "shortest distance across 1.97 Å (Ge–F, the film's atom first); contacts within 1.17 times their covalent radii and 0.7 Å of both atoms' shortest: Ge–F 2.5 per nm² at 1.97–2.02 Å, Pt–Al 3.8 per nm² at 2.40–2.81 Å", "structure": {"cell_A": [[-9.59, 0.0, 0.0], [4.795, -8.305, 0.0], [0.0, 0.0, 48.0]], "symbols": "F Al F F F F F Al Al F F F F F F Al Al F F F F F F Al Al F F F F F F Al Al F F F F F F Al Al F F F F F F Al Al F F F F F F Al Al F F F F F F Al Al F F F F F Al F F Al F F F F F Al Al F F F F F F Al Al F F F F F F Al Al F F F F F F Al Al F F F F F F Al Al F F F F F F Al Al F F F F F F Al Al F F F F F F Al Al F F F F F Al F Pt Pt Ge Pt Pt Pt Ge Pt Pt Pt Ge Pt Pt Pt Ge Pt Pt Pt Ge Pt Pt Pt Ge Pt Pt Pt Ge Pt Pt Pt Ge Pt Pt Pt Ge Pt Pt Pt Ge Pt Pt Pt Ge Pt Pt Pt Ge Pt Pt Pt Ge Pt Pt Pt Ge Pt Pt Pt Ge Pt Pt Pt Ge Pt Pt Pt Ge Pt Pt Pt Ge Pt", "substrate_atoms": 144, "positions_from_the_learned_potential_A": [[0.03, -2.58, 7.17], [0.05, -2.71, 8.8], [-1.46, -2.51, 9.56], [0.7, -4.1, 9.56], [-1.36, -5.57, 9.52], [-4.0, -6.35, 9.45], [-8.69, -1.43, 9.6], [-2.48, -1.36, 10.59], [-4.81, -5.61, 10.7], [-0.91, -4.34, 11.71], [-2.91, -2.74, 11.67], [-0.96, -1.13, 11.64], [-5.73, -4.38, 11.63], [-5.35, -6.94, 11.7], [-3.37, -5.19, 11.63], [-2.39, -4.12, 12.7], [-0.01, -0.03, 12.71], [0.96, -3.91, 13.77], [0.52, -1.41, 13.73], [-1.45, -3.01, 13.77], [-3.84, -3.88, 13.75], [-1.93, -5.53, 13.73], [-3.84, -7.21, 13.74], [0.0, -2.77, 14.8], [-4.8, -2.77, 14.8], [-0.96, -1.66, 15.84], [-0.48, -4.15, 15.84], [1.44, -2.5, 15.84], [-3.35, -5.81, 15.84], [-5.28, -4.15, 15.84], [-3.35, -2.5, 15.84], [-2.4, -1.38, 16.88], [-4.8, -5.54, 16.88], [-6.24, -5.26, 17.92], [-4.31, -6.92, 17.92], [0.96, -4.43, 17.92], [-1.44, -5.26, 17.92], [-1.91, -2.77, 17.92], [-3.84, -4.43, 17.92], [0.0, -0.0, 18.96], [-2.4, -4.15, 18.96], [1.44, -3.04, 20.0], [-0.48, -1.38, 20.0], [-5.75, -3.88, 20.0], [-3.35, -3.04, 20.0], [-2.88, -5.54, 20.0], [-0.96, -3.88, 20.0], [-0.0, -2.77, 21.04], [-4.8, -2.77, 21.04], [-3.85, -6.66, 22.07], [-4.3, -4.16, 22.09], [0.94, -1.63, 22.07], [-1.42, -2.48, 22.13], [0.49, -4.14, 22.08], [-1.43, -5.83, 22.09], [-4.82, -5.56, 23.11], [-2.36, -1.34, 23.15], [-5.72, -4.41, 24.15], [-5.29, -6.93, 24.15], [-3.35, -5.34, 24.16], [-1.07, -4.39, 24.11], [-2.88, -2.67, 24.31], [-0.96, -1.04, 24.26], [-7.11, -4.05, 25.23], [-2.58, -4.17, 25.18], [-3.81, -3.98, 26.35], [-3.75, -7.12, 26.29], [0.95, -3.78, 26.15], [0.48, -1.4, 26.33], [-1.37, -4.29, 26.45], [-0.3, -2.88, 26.99], [-1.8, -2.01, 27.07], [2.42, -6.73, 7.17], [2.45, -6.87, 8.8], [0.94, -6.66, 9.56], [3.1, -8.26, 9.56], [-3.75, -1.42, 9.52], [-6.4, -2.19, 9.45], [-6.29, -5.58, 9.6], [-0.08, -5.52, 10.59], [-7.21, -1.46, 10.7], [-3.3, -0.19, 11.71], [-0.51, -6.89, 11.67], [1.44, -5.28, 11.64], [-8.12, -0.23, 11.63], [-7.75, -2.79, 11.7], [-5.76, -1.04, 11.63], [0.01, -8.27, 12.7], [2.39, -4.19, 12.71], [3.35, -8.07, 13.77], [2.91, -5.56, 13.73], [0.95, -7.16, 13.77], [-1.44, -8.03, 13.75], [-4.33, -1.38, 13.73], [-6.24, -3.06, 13.74], [2.4, -6.92, 14.8], [-2.4, -6.92, 14.8], [1.44, -5.81, 15.84], [-2.88, -0.0, 15.84], [3.84, -6.65, 15.84], [-5.75, -1.66, 15.84], [-7.68, -0.0, 15.84], [-0.96, -6.65, 15.84], [-0.0, -5.54, 16.88], [-7.19, -1.38, 16.88], [-8.63, -1.11, 17.92], [-6.71, -2.77, 17.92], [-1.44, -0.27, 17.92], [-3.84, -1.11, 17.92], [0.48, -6.92, 17.92], [-6.24, -0.27, 17.92], [2.4, -4.15, 18.96], [-4.8, -0.0, 18.96], [3.84, -7.19, 20.0], [1.91, -5.54, 20.0], [-3.35, -8.03, 20.0], [-0.96, -7.19, 20.0], [-5.28, -1.38, 20.0], [1.44, -8.03, 20.0], [2.4, -6.92, 21.04], [-2.4, -6.92, 21.04], [-6.25, -2.52, 22.05], [-6.69, -0.01, 22.08], [3.34, -5.79, 22.07], [0.95, -6.65, 22.11], [2.91, -8.3, 22.08], [-3.81, -1.69, 22.1], [-7.2, -1.4, 23.09], [0.0, -5.5, 23.15], [-8.09, -0.27, 24.17], [-7.69, -2.77, 24.1], [-5.71, -1.22, 24.1], [-3.45, -0.22, 24.06], [-0.49, -6.85, 24.29], [1.43, -5.22, 24.19], [-4.64, -8.2, 25.3], [-4.93, -0.05, 25.14], [-6.08, -0.02, 26.36], [-6.26, -3.03, 26.32], [3.51, -7.91, 26.34], [2.84, -5.56, 26.2], [-3.63, -0.09, 26.37], [2.15, -7.0, 26.94], [0.54, -6.17, 26.88], [1.78, -5.81, 40.79], [-0.38, -7.71, 40.63], [-3.04, -6.16, 40.83], [-0.89, -4.99, 40.58], [-3.19, -4.74, 38.6], [1.0, -4.73, 38.41], [-1.14, -3.44, 38.62], [-1.15, -6.54, 38.13], [-4.73, -5.8, 36.41], [-2.09, -4.82, 36.06], [0.11, -6.11, 36.03], [-2.59, -7.63, 35.96], [-0.05, -4.57, 34.0], [-0.58, -7.36, 33.95], [-2.74, -6.1, 33.88], [2.1, -6.48, 33.57], [-1.42, -5.62, 31.78], [1.25, -4.68, 31.63], [-1.48, -3.19, 31.28], [0.52, -7.5, 31.45], [-1.85, -7.11, 29.38], [-2.46, -4.38, 29.34], [0.19, -5.94, 28.84], [-4.57, -6.22, 29.19], [-7.81, -0.27, 40.79], [-0.38, -2.18, 40.63], [-3.04, -0.62, 40.83], [3.9, -7.76, 40.58], [1.6, -7.51, 38.6], [-3.8, -7.5, 38.41], [-5.93, -6.21, 38.62], [-1.15, -1.01, 38.13], [-4.73, -0.26, 36.41], [2.71, -7.59, 36.06], [0.11, -0.57, 36.03], [-2.59, -2.09, 35.96], [-4.85, -7.34, 34.0], [-0.54, -1.82, 33.93], [-2.73, -0.62, 33.85], [-7.47, -0.88, 33.54], [-1.45, -0.04, 31.75], [-3.6, -7.46, 31.55], [3.37, -5.9, 31.27], [0.6, -1.92, 31.43], [-1.71, -1.47, 29.38], [2.27, -7.16, 29.35], [-9.11, -0.31, 29.25], [-4.48, -0.95, 29.21], [-3.02, -3.04, 40.79], [-5.17, -4.94, 40.63], [1.76, -3.39, 40.83], [-5.69, -2.22, 40.58], [-7.99, -1.97, 38.6], [-3.8, -1.97, 38.41], [-5.93, -0.67, 38.62], [-5.94, -3.78, 38.13], [0.07, -3.03, 36.41], [-6.88, -2.06, 36.06], [-4.68, -3.34, 36.03], [2.21, -4.86, 35.96], [-4.85, -1.8, 34.0], [-5.36, -4.61, 33.95], [-7.53, -3.34, 33.86], [-2.67, -3.64, 33.57], [-6.19, -2.88, 31.77], [-3.56, -1.91, 31.59], [-6.29, -0.48, 31.23], [-4.16, -4.69, 31.49], [-6.67, -4.39, 29.28], [-7.13, -1.71, 29.26], [-4.57, -3.32, 28.59], [0.28, -3.57, 29.26]], "relaxed_positions_A": [[0.03, -2.58, 7.17], [0.05, -2.71, 8.8], [-1.46, -2.51, 9.56], [0.7, -4.1, 9.56], [-1.36, -5.57, 9.52], [-4.0, -6.35, 9.45], [-8.69, -1.43, 9.6], [-2.48, -1.36, 10.59], [-4.81, -5.61, 10.7], [-0.91, -4.34, 11.71], [-2.91, -2.74, 11.67], [-0.96, -1.13, 11.64], [-5.73, -4.38, 11.63], [-5.35, -6.94, 11.7], [-3.37, -5.19, 11.63], [-2.39, -4.12, 12.7], [-0.01, -0.03, 12.71], [0.96, -3.91, 13.77], [0.52, -1.41, 13.73], [-1.45, -3.01, 13.77], [-3.84, -3.88, 13.75], [-1.93, -5.53, 13.73], [-3.84, -7.21, 13.74], [0.0, -2.77, 14.8], [-4.8, -2.77, 14.8], [-0.96, -1.66, 15.84], [-0.48, -4.15, 15.84], [1.44, -2.5, 15.84], [-3.35, -5.81, 15.84], [-5.28, -4.15, 15.84], [-3.35, -2.5, 15.84], [-2.4, -1.38, 16.88], [-4.8, -5.54, 16.88], [-6.24, -5.26, 17.92], [-4.31, -6.92, 17.92], [0.96, -4.43, 17.92], [-1.44, -5.26, 17.92], [-1.91, -2.77, 17.92], [-3.84, -4.43, 17.92], [0.0, 0.0, 18.96], [-2.4, -4.15, 18.96], [1.44, -3.04, 20.0], [-0.48, -1.38, 20.0], [-5.75, -3.88, 20.0], [-3.35, -3.04, 20.0], [-2.88, -5.54, 20.0], [-0.96, -3.88, 20.0], [0.0, -2.77, 21.04], [-4.8, -2.77, 21.04], [-3.82, -6.63, 22.11], [-4.3, -4.14, 22.1], [0.94, -1.62, 22.05], [-1.45, -2.49, 22.09], [0.47, -4.14, 22.09], [-1.45, -5.82, 22.1], [-4.81, -5.51, 23.14], [-2.39, -1.37, 23.13], [-5.77, -4.39, 24.17], [-5.29, -6.92, 24.13], [-3.43, -5.23, 24.28], [-1.05, -4.41, 24.18], [-2.97, -2.74, 24.16], [-0.92, -1.06, 24.14], [-7.2, -4.12, 25.2], [-2.51, -4.1, 25.29], [-3.93, -3.62, 26.42], [-4.0, -7.11, 26.36], [0.76, -3.92, 26.02], [0.58, -1.35, 26.3], [-1.89, -5.12, 26.53], [-0.12, -2.8, 26.99], [-1.59, -2.71, 26.11], [2.42, -6.73, 7.17], [2.45, -6.87, 8.8], [0.94, -6.66, 9.56], [3.1, -8.26, 9.56], [-3.75, -1.42, 9.52], [-6.4, -2.19, 9.45], [-6.29, -5.58, 9.6], [-0.08, -5.52, 10.59], [-7.21, -1.46, 10.7], [-3.3, -0.19, 11.71], [-0.51, -6.89, 11.67], [1.44, -5.28, 11.64], [-8.12, -0.23, 11.63], [-7.75, -2.79, 11.7], [-5.76, -1.04, 11.63], [0.01, -8.27, 12.7], [2.39, -4.19, 12.71], [3.35, -8.07, 13.77], [2.91, -5.56, 13.73], [0.95, -7.16, 13.77], [-1.44, -8.03, 13.75], [-4.33, -1.38, 13.73], [-6.24, -3.06, 13.74], [2.4, -6.92, 14.8], [-2.4, -6.92, 14.8], [1.44, -5.81, 15.84], [-2.88, 0.0, 15.84], [3.84, -6.65, 15.84], [-5.75, -1.66, 15.84], [-7.68, 0.0, 15.84], [-0.96, -6.65, 15.84], [0.0, -5.54, 16.88], [-7.19, -1.38, 16.88], [-8.63, -1.11, 17.92], [-6.71, -2.77, 17.92], [-1.44, -0.27, 17.92], [-3.84, -1.11, 17.92], [0.48, -6.92, 17.92], [-6.24, -0.27, 17.92], [2.4, -4.15, 18.96], [-4.8, 0.0, 18.96], [3.84, -7.19, 20.0], [1.91, -5.54, 20.0], [-3.35, -8.03, 20.0], [-0.96, -7.19, 20.0], [-5.28, -1.38, 20.0], [1.44, -8.03, 20.0], [2.4, -6.92, 21.04], [-2.4, -6.92, 21.04], [-6.27, -2.52, 22.04], [-6.69, -0.01, 22.08], [3.36, -5.8, 22.06], [0.94, -6.63, 22.09], [2.88, -8.29, 22.08], [-3.83, -1.65, 22.05], [-7.21, -1.41, 23.08], [-0.03, -5.5, 23.14], [-8.08, -0.25, 24.17], [-7.73, -2.77, 24.11], [-5.71, -1.27, 24.09], [-3.45, -0.25, 24.1], [-0.49, -6.88, 24.27], [1.44, -5.26, 24.12], [-4.68, -8.21, 25.23], [-4.99, -0.07, 25.13], [-6.19, -0.05, 26.29], [-6.51, -3.12, 26.4], [3.38, -8.15, 26.17], [2.81, -5.68, 26.11], [-3.74, -0.21, 26.41], [2.17, -7.13, 26.88], [0.59, -6.28, 26.95], [1.9, -5.87, 40.66], [-0.25, -7.77, 40.49], [-2.92, -6.21, 40.69], [-0.77, -5.05, 40.44], [-3.07, -4.8, 38.46], [1.12, -4.79, 38.28], [-1.01, -3.5, 38.49], [-1.02, -6.6, 37.99], [-4.6, -5.86, 36.27], [-1.96, -4.88, 35.92], [0.24, -6.17, 35.9], [-2.46, -7.69, 35.82], [0.07, -4.63, 33.86], [-0.44, -7.43, 33.81], [-2.64, -6.12, 33.77], [2.2, -6.49, 33.45], [-1.35, -5.72, 31.66], [1.33, -4.78, 31.46], [-1.4, -3.29, 31.11], [0.69, -7.55, 31.28], [-1.6, -7.31, 29.28], [-2.18, -4.53, 29.07], [0.46, -6.03, 28.96], [-4.28, -6.37, 28.91], [-7.69, -0.33, 40.66], [-0.25, -2.23, 40.49], [-2.92, -0.68, 40.69], [4.03, -7.82, 40.44], [1.73, -7.56, 38.46], [-3.68, -7.56, 38.28], [-5.81, -6.27, 38.49], [-1.02, -1.06, 37.99], [-4.6, -0.32, 36.27], [2.83, -7.65, 35.92], [0.24, -0.63, 35.9], [-2.46, -2.15, 35.82], [-4.72, -7.4, 33.86], [-0.45, -1.89, 33.83], [-2.64, -0.63, 33.75], [-7.35, -0.88, 33.42], [-1.34, -0.19, 31.67], [-3.55, -7.5, 31.37], [3.51, -6.0, 31.3], [0.72, -2.03, 31.37], [-1.54, -1.7, 29.14], [2.59, -7.31, 29.25], [-9.0, -0.48, 29.22], [-4.27, -1.05, 28.99], [-2.9, -3.1, 40.66], [-5.05, -5.0, 40.49], [1.88, -3.45, 40.69], [-5.56, -2.28, 40.44], [-7.86, -2.03, 38.46], [-3.68, -2.02, 38.28], [-5.81, -0.73, 38.49], [-5.82, -3.83, 37.99], [0.19, -3.09, 36.27], [-6.76, -2.11, 35.92], [-4.56, -3.4, 35.9], [2.33, -4.92, 35.82], [-4.72, -1.86, 33.86], [-5.22, -4.68, 33.75], [-7.43, -3.35, 33.76], [-2.58, -3.66, 33.39], [-6.11, -3.01, 31.65], [-3.51, -1.97, 31.38], [-6.14, -0.57, 31.22], [-4.01, -4.75, 31.16], [-6.39, -4.52, 29.23], [-6.92, -1.8, 29.2], [-4.29, -3.43, 28.35], [0.49, -3.63, 29.15]], "largest_force_eV_per_A": 0.079}, "notes_on_the_results": {"warnings": ["AlF₃'s bare levels, and so the dipole, are those of its partly filled plane, and may be far from a real surface's. So may the line-up, where the crystals hardly bond.", "The joined cell has rearranged, moving an atom of F in AlF₃ by 2.8 Å, and another search could end elsewhere.", "Alone, the slab of AlF₃ has rearranged, moving an atom of F by 1.5 Å. Its bare levels are that slab's, and the work is measured against it.", "In the joined cell, through much of the slab of Pt₃Ge, some distances between neighbours have changed by about 0.3 Å beyond any strain, so it may no longer have the structure that is named."]}, "run_times": ["structure search with the learned potential PET-MAD and D3 (216 atoms): 1,352 s on 16 vCPUs (Intel Xeon).", "r²SCAN+rVV10 potentials and edges of a bulk crystal in our DFT code (8 atoms): 9 s on 16 vCPUs (AMD EPYC).", "HSE06 band edges of a bulk crystal in our DFT code (8 atoms): 10 s on 16 vCPUs (Intel Xeon).", "r²SCAN+rVV10 relaxation of a slab in our DFT code, 5 runs (72 to 216 atoms): 74 to 1,338 s each on 16 vCPUs (Intel Xeon).", "r²SCAN+rVV10 single point of a slab in our DFT code, 2 runs (216 atoms): 252 to 394 s each on 60 vCPUs (Intel Xeon).", "r²SCAN+rVV10 single point of a slab in our DFT code, 3 runs (72 to 144 atoms): 115 to 224 s each on 16 vCPUs (Intel Xeon)."]}